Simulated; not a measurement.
{"film": "amorphous In–Ga–Zn oxide (In:Ga:Zn = 3:1:2)", "defect": "two H in an oxygen vacancy", "series": "Pairs of H in oxygen vacancies in amorphous In–Ga–Zn oxide (In:Ga:Zn = 3:1:2), from site to site", "method": "Plane-wave PAW DFT in our DFT code, at the one k-point (¼, ¼, ¼) and at the film's own fixed lattice. r²SCAN found the structures, with the middle of a smooth cutoff at 330 eV in the searches and then at 540 eV. HSE06, DD-PBE0 and HISS are single points at those structures, at 510 eV. DD-PBE0 has 1/ε∞ = 0.26 of exact exchange, by the film's calculated ε∞, and HISS is a double range-separated hybrid. An even number of electrons was relaxed without spin, and then tested for a lower magnetic state in r²SCAN, but in the hybrids only at saddles with a narrow gap. \"HSE06, relaxed\" is no single point, but has each structure converged again in HSE06. At each charge DFT relaxed starting structures about the site, and for a full shell that stayed there a learned potential proposed more. The lowest form at the site was taken, which needn't be the lowest in the cell. Where hops were searched, it then settled, step by step, into any lower minimum that it reaches with its electrons kept, either over less than 0.2 eV or, if that minimum is no hop away, by a way no higher than its lowest hop. Values are for the settled form unless they say otherwise. At charge 0 only forms with both H on metals were searched, and others may lie lower. At +2, which was searched less widely, the pair is H₂, or one H on metal with a hydroxyl near it. A hop moves an O or H by over 1.5 Å to another site, or changes what an H is bonded to. It keeps any trapped electrons at every minimum and saddle on its way, and in r²SCAN has a barrier back of at least 0.15 eV. Its barrier is r²SCAN's highest saddle over the start, with no zero-point energy or correction for images. Where it has several, those within 0.1 eV of that one were tested too, and some lower ones, as where its prefactor is large. Its rate adds the waiting time over any of them that lengthens the wait by a quarter or more in some method. An untested one may still be the slowest. A rate is along that one way, and counts no time in any minimum but the start. A hop's end may fall further. A single hop may be undone, so these aren't the activation energies of diffusion. Climbing-image nudged elastic bands (NEBs) ran towards the likeliest neighbouring minima. A saddle was sought at each hump, and any that converged was relaxed down both sides, until saddles, or NEBs with no hump, joined the two ends, or a few rounds had run. The lowest hops found are given, with each sort of end in turn. Rates are from harmonic transition-state theory with quantum modes and no thermal expansion, times Skodje and Truhlar's tunnelling factor for a parabolic barrier. A prefactor is one saddle's rate divided by exp(−barrier/kT), so it includes the zero-point energy, which the barrier leaves out. Every method's rate has r²SCAN's prefactor, in which any other mode within 15 cm⁻¹ of zero counts as 15. The modes are the whole cell's, at the lower cutoff. Structures and charges are r²SCAN's. In, Ga and Zn count as bonded to O within 2.65, 2.35 and 2.5 Å, and to H within 2.45, 2.2 and 2.25. A bond to O is broken or made if it passes that by 0.15 Å on both sides. Coordinates are in Å from the O, the vacant site, the H or the middle of two H.", "film's_making": "The film is modelled by 7 cubic, periodic and stoichiometric cells of 168 atoms, with no surface and no hydrogen of their own. A learned potential cooled each from a melt, at 10 K/ps from 1,900 to 700 K, at no pressure. 1 more of this film's cells was dropped for beginning to crystallise. r²SCAN relaxed the cells to zero pressure, though a cube keeps a shear stress of about 1 GPa, and aged them: it put a vacancy (neutral, and +2) or a proton at each O, or a hydride beside each metal atom, relaxed, undid that and relaxed again, and kept any form that was over 0.04 eV lower with no O–O or metal–metal bond. A wider search can still find lower ones. A sputtered or ALD film isn't made so, and its structure may differ.", "known_errors": "At 34 sites r²SCAN's search was repeated with twice the effort and another seed. Of their 50 lowest barriers, 37 stayed within 0.05 eV. The rest moved by a median of 24%, and three several-fold, mostly as the defect began in another form. At the full cutoff and with opposite finite differences, 12 hops' r²SCAN prefactors moved by 0.08 of a decade (root mean square; 20%), but the harmonic approximation itself wasn't tested. Converged again in cells eight times as large, in r²SCAN at the lower cutoff, 61 barriers moved by 0.10 eV (root mean square; 12% of their mean), and most where the defect rearranges the film widely. Nine more had saddles whose filled level lay over r²SCAN's conduction edge or within 0.3 eV of it, and at least four of those ionised. Even with their electrons kept at the defect, the nine fell by 25% on average (17% in HSE06 at those structures), and two by over 75%. At the same structures, 31 r²SCAN barriers differed in VASP by 0.05 eV (root mean square; 6%). Against the RPA at the same structures, 36 barriers of defects with H were on average 12% lower in r²SCAN, and 7 to 8% in HSE06 and DD-PBE0, while HISS's scattered by 12%. For 24 of bare vacancies, the root mean square difference was 5% in HSE06 and DD-PBE0, 10% in r²SCAN and 14% in HISS.", "lab_check": "We found no measured barrier or rate that is known to be this defect's, so these values are unchecked. Models of films' anneals and transistors' drift that were built on like calculations have missed their tests against measurements.", "cell": {"atoms": "In36 Ga12 Zn24 O96", "side_Å": 12.97, "film's_density_g/cm³": 6.19}, "site": "cell 1, site 154 (InGaZn2), an O that was chosen at random, apart from its cell's others", "charges": [{"charge": "0", "start": {"vacant_O_site_in_the_perfect_film": {"its_metals_(and_how_many_O_each_has)": "Zn at 1.94 Å (4 O), Ga at 1.95 Å (5 O), Zn at 2.06 Å (4 O), In at 2.24 Å (5 O)", "Bader_charge_e": -1.27, "electron's_potential_energy_over_the_mean_at_O_eV": -0.7}, "hydrogen_is": "two H on metals", "hydrogen": [{"nearest_O_Å": 2.579, "its_metals": "Zn at 1.63 Å (3 O), In at 1.90 Å (5 O)", "other_H_Å": 2.392, "Bader_charge_e": -0.45}, {"nearest_O_Å": 2.499, "its_metals": "Zn at 1.72 Å (3 O), Ga at 1.73 Å (4 O)", "other_H_Å": 2.392, "Bader_charge_e": -0.47}]}, "search": "121 relaxations at neighbouring places, 37 NEBs and 43 saddles", "ionising": "It can give electrons to the conduction band, as it becomes one H on metal and a hydroxyl. In r²SCAN the lowest such way found has its top 0.91 eV over the start. That is only an upper bound, and has no rate, since the band lies well over its true edge at this k-point.", "hops": [{"hop": "H moves among the metals", "saddles_on_the_way": 5, "at_the_highest": "a rearrangement on the way", "H_moves_Å": [2.05, 0.91], "film's_change": {"furthest_move": "O by 2.16 Å", "move_over_0.5_Å": "12 O, 4 Zn, 3 In and 1 Ga", "bonds_broken": "7 In–O, 1 Ga–O and 7 Zn–O", "bonds_made": "10 In–O and 6 Zn–O"}, "saddle": {"its_unstable_mode_moves_most": "O", "hydrogen": [{"nearest_O_Å": 2.345, "its_metals": "Ga at 1.77 Å (3 O), In at 1.91 Å (4 O)", "other_H_Å": 2.077, "Bader_charge_e": -0.41}, {"nearest_O_Å": 2.527, "its_metals": "Zn at 1.58 Å (3 O), Zn at 1.65 Å (3 O)", "other_H_Å": 2.077, "Bader_charge_e": -0.43}], "moving_O's_metals": "Zn at 1.91 Å (4 O), Zn at 1.94 Å (4 O), In at 2.05 Å (6 O)", "atoms_within_3.5_Å_of_the_moving_O_xyz": "O 0.00 0.00 0.00; Zn -1.35 -1.35 -0.15; Zn 1.55 0.16 -1.16; In 1.02 -0.40 1.73; H -1.26 1.75 -0.92; Ga -0.86 2.26 0.73; O -0.09 1.54 2.23; O -1.62 -0.85 -2.06; O 2.73 -0.12 0.41; O -0.82 -1.25 2.52; O 1.53 1.80 -2.17; O 1.54 -1.15 -2.61; O -3.09 -0.97 0.59; In -1.41 1.23 -2.75", "imaginary_wavenumber_cm⁻¹": 97}, "end": {"hydrogen_is": "two H on metals", "hydrogen": [{"nearest_O_Å": 2.684, "its_metals": "Ga at 1.55 Å (3 O)", "other_H_Å": 2.036, "Bader_charge_e": -0.42}, {"nearest_O_Å": 2.701, "its_metals": "Zn at 1.57 Å (3 O), Zn at 1.71 Å (3 O)", "other_H_Å": 2.036, "Bader_charge_e": -0.43}]}, "end_over_the_start_eV": {"r²SCAN": 0.49, "HSE06": 0.36, "DD-PBE0": 0.35, "HISS": 0.12, "HSE06, relaxed": 0.39}, "barrier_eV": {"r²SCAN": 0.8, "HSE06": 0.71, "DD-PBE0": 0.71, "HISS": 0.62, "HSE06, relaxed": 0.73}, "barrier's_range_across_methods": {"eV": 0.18, "percent_of_their_mean": 25}, "zero-point_change_eV": 0.08, "rates": {"100 °C": {"prefactor_THz": 0.0075, "log10_of_the_rate_per_second": {"r²SCAN": -1.0, "HSE06": 0.3, "DD-PBE0": 0.3, "HISS": 1.5, "HSE06, relaxed": 0.0}, "range_in_decades": 2.4, "H's_rate_over_D's": 0.9}, "250 °C": {"prefactor_THz": 0.011, "log10_of_the_rate_per_second": {"r²SCAN": 2.3, "HSE06": 3.2, "DD-PBE0": 3.2, "HISS": 4.0, "HSE06, relaxed": 3.0}, "range_in_decades": 1.7, "H's_rate_over_D's": 1.0}, "400 °C": {"prefactor_THz": 0.013, "log10_of_the_rate_per_second": {"r²SCAN": 4.1, "HSE06": 4.8, "DD-PBE0": 4.8, "HISS": 5.5, "HSE06, relaxed": 4.6}, "range_in_decades": 1.3, "H's_rate_over_D's": 1.0}}}, {"hop": "from two H on metals to H₂", "saddles_on_the_way": 2, "H_moves_Å": [0.79, 2.41], "film's_change": {"furthest_move": "Zn by 1.34 Å", "move_over_0.5_Å": "1 Zn", "bonds_broken": "1 Zn–O", "bonds_made": "2 Zn–O"}, "saddle": {"its_unstable_mode_moves_most": "H", "hydrogen": [{"nearest_O_Å": 2.598, "its_metals": "In at 1.87 Å (5 O)", "other_H_Å": 1.08, "Bader_charge_e": -0.28}, {"nearest_O_Å": 2.567, "its_metals": "Zn at 1.76 Å (3 O), Zn at 2.15 Å (3 O)", "other_H_Å": 1.08, "Bader_charge_e": -0.14}], "atoms_within_3.5_Å_of_the_moving_H_xyz": "H 0.00 0.00 0.00; H 0.69 -0.01 -0.83; Zn -1.31 1.17 0.09; Zn -1.30 -1.06 1.34; Ga 1.40 0.46 2.04; O 2.07 -1.04 1.11; In 2.08 -1.23 -1.06; O -1.65 1.30 -1.79; O -2.51 -1.72 -0.16; O -0.71 -1.68 -2.51; O -0.64 3.06 0.42; O 2.30 1.85 1.15; O 1.41 2.47 -1.48; O 1.09 -3.04 -0.71; O -0.60 -2.81 1.71; Ga 2.85 1.71 -0.63; O 0.16 1.48 3.14; In -2.37 -0.48 -2.53", "imaginary_wavenumber_cm⁻¹": 986}, "end": {"hydrogen_is": "H₂", "hydrogen": [{"nearest_O_Å": 2.468, "its_metals": "In at 2.39 Å (5 O)", "other_H_Å": 0.75, "Bader_charge_e": 0.06}, {"nearest_O_Å": 2.549, "its_metals": "In at 2.27 Å (5 O)", "other_H_Å": 0.75, "Bader_charge_e": -0.07}], "trapped_electrons": {"of_the_highest_filled_level": "Zn with 3 O has 15% (and gains 0.41 e), Zn with 3 O has 14% (and gains 0.37 e), Ga with 4 O has 11% (and gains 0.39 e)", "closest_of_those_metals": "Zn–Zn at 2.54 Å, against 2.90 in the perfect film"}}, "end_over_the_start_eV": {"r²SCAN": 0.5, "HSE06": 0.59, "DD-PBE0": 0.62, "HISS": 0.85}, "barrier_eV": {"r²SCAN": 1.3, "HSE06": 1.38, "DD-PBE0": 1.42, "HISS": 1.63, "HSE06, relaxed": 1.39}, "barrier's_range_across_methods": {"eV": 0.34, "percent_of_their_mean": 24}, "zero-point_change_eV": -0.08, "rates": {"100 °C": {"prefactor_THz": 30.0, "log10_of_the_rate_per_second": {"HSE06": -5.2, "DD-PBE0": -5.6, "HISS": -8.6, "HSE06, relaxed": -5.3}, "range_in_decades": 3.4, "H's_rate_over_D's": 3.0}, "250 °C": {"prefactor_THz": 13.0, "log10_of_the_rate_per_second": {"HSE06": -0.2, "DD-PBE0": -0.5, "HISS": -2.6, "HSE06, relaxed": -0.3}, "range_in_decades": 2.4, "H's_rate_over_D's": 2.1}, "400 °C": {"prefactor_THz": 8.9, "log10_of_the_rate_per_second": {"HSE06": 2.6, "DD-PBE0": 2.4, "HISS": 0.7, "HSE06, relaxed": 2.5}, "range_in_decades": 1.9, "H's_rate_over_D's": 1.8}}, "notes": ["At the saddle, in r²SCAN, the highest filled level lies over the conduction edge or within 0.3 eV of it, so in a larger cell the band may take its electrons.", "At the end, relaxing in HSE06 led to another structure, with a move of 0.6 Å, so that has no value."]}, {"hop": "from two H on metals to one H on metal and a hydroxyl", "saddles_on_the_way": 6, "H_moves_Å": [2.66, 0.46], "film's_change": {"furthest_move": "Zn by 1.33 Å", "move_over_0.5_Å": "4 Zn, 11 O and 3 In", "bonds_broken": "7 In–O, 1 Ga–O and 7 Zn–O", "bonds_made": "9 In–O and 4 Zn–O"}, "saddle": {"its_unstable_mode_moves_most": "H", "hydrogen": [{"nearest_O_Å": 1.436, "next_O_Å": 2.64, "between_those_O_Å": 2.95, "nearest_O's_metals": "Zn at 1.91 Å (4 O), Zn at 1.96 Å (4 O), In at 2.07 Å (6 O)", "its_metals": "Ga at 1.78 Å (3 O)", "other_H_Å": 2.589, "Bader_charge_e": -0.09}, {"nearest_O_Å": 2.768, "its_metals": "Zn at 1.58 Å (3 O), Zn at 1.68 Å (3 O)", "other_H_Å": 2.589, "Bader_charge_e": -0.45}], "atoms_within_3.5_Å_of_the_moving_H_xyz": "H 0.00 0.00 0.00; O 0.72 -1.23 0.19; Ga -0.30 1.39 1.06; In -0.71 0.22 -2.38; Zn -0.75 -2.45 0.16; H -2.41 0.94 -0.08; Zn 2.31 -0.85 -0.89; O 0.56 0.57 2.52; O -1.00 -1.82 -1.74; O 0.64 2.81 0.22; O 2.18 0.85 -1.78; In 1.66 -1.35 2.03; Ga 1.28 2.42 -1.47; O -2.45 -1.92 0.91; Zn -3.38 -0.33 0.47; O -0.25 2.37 -2.54", "imaginary_wavenumber_cm⁻¹": 1198}, "end": {"hydrogen_is": "one H on metal and a hydroxyl", "hydrogen": [{"nearest_O_Å": 0.987, "next_O_Å": 2.54, "between_those_O_Å": 2.64, "nearest_O's_metals": "Zn at 1.99 Å (4 O), Zn at 2.07 Å (4 O), In at 2.11 Å (6 O)", "other_H_Å": 3.173, "Bader_charge_e": 0.49}, {"nearest_O_Å": 2.592, "its_metals": "Zn at 1.58 Å (3 O), Zn at 1.67 Å (3 O)", "other_H_Å": 3.173, "Bader_charge_e": -0.45}], "trapped_electrons": {"of_the_highest_filled_level": "In with 4 O has 17% (and gains 0.59 e), Ga with 3 O has 11% (and gains 0.51 e)", "closest_of_those_metals": "In–Ga at 3.51 Å, against 3.51 in the perfect film"}}, "end_over_the_start_eV": {"r²SCAN": 0.66, "HSE06": 0.49, "DD-PBE0": 0.51, "HISS": 0.5, "HSE06, relaxed": 0.5}, "barrier_eV": {"r²SCAN": 1.3, "HSE06": 1.27, "DD-PBE0": 1.29, "HISS": 1.33, "HSE06, relaxed": 1.29}, "barrier's_range_across_methods": {"eV": 0.06, "percent_of_their_mean": 4}, "zero-point_change_eV": 0.01, "rates": {"100 °C": {"prefactor_THz": 1.0, "log10_of_the_rate_per_second": {"HSE06": -5.1, "DD-PBE0": -5.4, "HISS": -5.9, "HSE06, relaxed": -5.4}, "range_in_decades": 0.8, "H's_rate_over_D's": 3.1}, "250 °C": {"prefactor_THz": 0.57, "log10_of_the_rate_per_second": {"HSE06": -0.5, "DD-PBE0": -0.7, "HISS": -1.0, "HSE06, relaxed": -0.7}, "range_in_decades": 0.6, "H's_rate_over_D's": 2.0}, "400 °C": {"prefactor_THz": 0.47, "log10_of_the_rate_per_second": {"HSE06": 2.2, "DD-PBE0": 2.0, "HISS": 1.7, "HSE06, relaxed": 2.0}, "range_in_decades": 0.4, "H's_rate_over_D's": 1.7}}, "notes": ["At the saddle, in r²SCAN, the highest filled level lies over the conduction edge or within 0.3 eV of it, so in a larger cell the band may take its electrons.", "At the end, in r²SCAN, the highest filled level lies over the conduction edge or within 0.3 eV of it, so in a larger cell the band may take its electrons."]}]}], "note_on_the_runs": "A run of rough relaxations has up to four, with the time of all and the steps of the longest.", "run_times": ["rough r²SCAN relaxations of a search, in our DFT code, 32 runs (169 atoms): 205 to 1,481 s each on 8 vCPUs (AMD EPYC, Intel Xeon).", "rough r²SCAN bands, with their saddles and descents, in our DFT code, 37 runs (169 atoms): 98 to 3,990 s each on 8 vCPUs (AMD EPYC).", "r²SCAN saddle search and single point, in our DFT code, 4 runs (169 atoms): 257 to 307 s each on 8 vCPUs (AMD EPYC).", "single points in HSE06, DD-PBE0, HISS, with the search for lower states, in our DFT code (169 atoms): 45 s on one H100.", "HSE06 saddle search and single point, in our DFT code (169 atoms): 30 s on one H100.", "r²SCAN relaxation and single point, in our DFT code, 3 runs (169 atoms): 275 to 429 s each on 8 vCPUs (AMD EPYC).", "single points in HSE06, DD-PBE0, HISS, with the search for lower states, in our DFT code, 5 runs (169 atoms): 43 to 107 s each on one H200.", "HSE06 relaxation and single point, in our DFT code, 3 runs (169 atoms): 24 to 42 s each on one H200.", "the whole cell's rough r²SCAN force constants, by finite differences, in our DFT code, 3 runs (169 atoms): 196 to 202 s each on one H200.", "the whole cell's rough r²SCAN force constants, by finite differences, in our DFT code, 3 runs (169 atoms): 206 to 225 s each on one H100.", "HSE06 saddle search and single point, in our DFT code, 2 runs (169 atoms): 40 to 43 s each on one H200.", "single points in r²SCAN, HSE06, DD-PBE0, HISS, with the search for lower states, in our DFT code, 3 runs (169 atoms): 47 to 64 s each on one H100."]}